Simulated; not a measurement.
{"material": "P-62m SrP(10-10) on I-42d CuInS₂(101)", "family": "junctions of semiconductors and insulators", "design": {"substrate": "CuInS2", "film": "SrP", "fit": 1}, "method": "One abrupt interface between two stoichiometric slabs in vacuum, at 0 K, with the film strained to the substrate. Indices are on the axes of each space group's standard setting. Each crystal was relaxed beforehand in r²SCAN+rVV10 in VASP. The learned potential PET-MAD ranked its faces and endings, and with D3 chose the arrangement, and but for magnetic metals and some other magnets set the film's thinning and inner displacements and each slab's far face, which DFT holds as they are. r²SCAN+rVV10 in our DFT code (PAW, 480 eV, dipole correction) relaxed up to 6 Å on each side of the interface, and the same atoms of each slab alone, for up to three pairs of endings. The values are those of the pair with the highest work of separation less the cost of its two cuts, which is the potential's less what the bare slabs gain in DFT. Band edges are those of the unstrained bulk crystals in HSE06, plus any spin–orbit shift from r²SCAN in VASP, lined up by the atoms' potentials in each slab's middle, and followed to the interface along any field there.", "check_against_measurements": {"summary": "The valence offsets were compared with published measurements on 103 pairs, whatever face was measured, and the conduction offsets on 40, many of them derived from measured gaps. They were 0.91 and 0.93 eV off (root mean square). Half of the valence offsets were within 0.38 eV, but 19 missed by over 1 eV, and the worst by 3.9 eV. Sorted afterwards, those with a face that is said to be made neutral by a partly filled plane, or with a warning of a field, did no better than predicting no change, and those with a gap of over 6 eV were about 1.2 eV off. The work and the dipole are unchecked. About a fifth of the library was added after this comparison: most of its magnets, ordered alloys and semimetals, every crystal of over 24 atoms, and those with Pr, Nd or a noble gas.", "properties": {"valence offset": {"bar": "missed, with a mean error in a change of 0.92 eV, against a bar of 0.35 and 1.76 for predicting no change", "least_change_taken_as_resolved": "0.95 eV"}, "conduction offset": {"bar": "missed, with a mean error in a change of 0.70 eV, against a bar of 0.35 and 1.42 for predicting no change", "least_change_taken_as_resolved": "0.95 eV"}}}, "known_limit": "Our DFT code often warns that a k-mesh, which is shifted off Γ, lacks the crystal's symmetry. For 107 bulk crystals with that warning, the HSE06 gaps were within 0.1 eV of VASP's. Its effect on the slabs is untested.", "warnings": ["Nothing tests how far the two crystals would react in time, or whether this interface could be grown. Other faces, endings or oxygen contents can give very different values."], "caution": "Some of these results are doubtful; see the notes after them.", "substrate": {"formula": "CuInS2", "space_group": "I-42d", "lattice_lengths_A": [5.497, 5.497, 11.102], "face": "(101)", "cells_in_the_ending": 1, "outer_planes_before_relaxing": "S, In at 0.8 Å, S at 1.4 Å, In at 2.0 Å", "on_the_relaxed_bare_face": "each element's outermost atom lies at a depth of 0.0 Å for S, 1.3 Å for In and 3.1 Å for Cu", "hse06_gap_eV": 1.19, "r2scan_rvv10_gap_without_spin_orbit_coupling_eV": 0.36, "spin_orbit_coupling_included": true, "bare_ionisation_energy_eV": 5.99, "bare_electron_affinity_eV": 4.8}, "film": {"formula": "SrP", "space_group": "P-62m", "lattice_lengths_A": [8.055, 8.055, 6.027], "face": "(10-10)", "cells_in_the_ending": 1, "outer_planes_before_relaxing": "SrP₂, Sr at 0.4 Å, Sr₂P₂ at 2.5 Å", "on_the_relaxed_bare_face": "each element's outermost atom lies at a depth of 0.0 Å for Sr and 0.1 Å for P", "note": "The lattice lengths are the unstrained crystal's, and the bare levels the strained film's.", "hse06_gap_eV": 1.14, "r2scan_rvv10_gap_without_spin_orbit_coupling_eV": 0.73, "spin_orbit_coupling_included": true, "bare_ionisation_energy_eV": 3.33, "bare_electron_affinity_eV": 2.19}, "fit": "2 cells of SrP(10-10) on 3 of CuInS₂(101), with [1-213] along [1-3-1], in 102.2 Å² and 216 atoms; the film is strained by +2.8% and +2.4% in the plane and −1.7% along its normal", "values": {"valence_offset_eV": 0.34, "conduction_offset_eV": 0.29, "work_of_separation_J_per_m2": 1.32, "shortest_distance_across_A": 2.63, "interface_dipole_eV": -2.32, "alignment": "staggered (type II), with the lower conduction edge in CuInS₂ and the higher valence edge in SrP"}, "standard_errors": {"valence_offset_eV": 0.07, "conduction_offset_eV": 0.07, "interface_dipole_eV": 0.07}, "definitions": {"valence_offset_eV": "The film's valence edge less the substrate's.", "conduction_offset_eV": "The film's conduction edge less the substrate's.", "work_of_separation_J_per_m2": "The energy to part the interface into two relaxed slabs, with the film still strained.", "shortest_distance_across_A": "The shortest distance between an atom of the substrate and one of the film.", "interface_dipole_eV": "How far joining raises the film's levels against the substrate's, from where a common vacuum level puts them.", "standard_errors": "Rough allowances for tied endings, a field in a slab, charge in r²SCAN's bands or a semimetal's gap on the k-mesh. They aren't statistical, and leave out the method's own error."}, "search": ["the learned potential PET-MAD, with D3's dispersion, relaxed 64 placings of 2 pairs of endings, and has a work of separation of 1.37 J/m² for this one", "CuInS₂ ends, before relaxing and in one cell of its face, in S, In at 0.8 Å, S at 1.4 Å, In at 2.0 Å", "SrP ends, before relaxing and in one cell of its face, in SrP₂, Sr at 0.4 Å, Sr₂P₂ at 2.5 Å"], "other_endings": ["in the same DFT with CuInS₂ ending in Cu, S at 0.6 Å, Cu at 1.2 Å, S at 1.7 Å, which ranks 0.34 J/m² behind: valence offset +0.77 eV, conduction offset +0.72 eV, dipole −1.80 eV and work of separation 0.98 J/m², with a bare ionisation energy of 5.90 eV for CuInS₂ and P–Cu nearest across (its joined cell's furthest atom, of Cu, moved 1.38 Å; less sure, for charge in r²SCAN's own bands, states deep in a bare slab's gap, a rearranged joined cell and the start of a reaction or of mixing)"], "bonding": "shortest distance across 2.63 Å (P–In, the film's atom first); contacts within 1.17 times their covalent radii and 0.7 Å of both atoms' shortest: P–In 2.0 per nm² at 2.63–2.64 Å, Sr–S 9.8 per nm² at 2.80–3.44 Å", "structure": {"cell_A": [[8.246, 6.194, 0.0], [-8.246, 6.194, 0.0], [0.0, 0.0, 64.0]], "symbols": "Cu S Cu S In S In S Cu S Cu S In S In S Cu S Cu S In S In S Cu S Cu S In S In S Cu S Cu S In S In S Cu S Cu S In S In S Cu S Cu S In S In S Cu S Cu S In S In S Cu S Cu S In S In S Cu S Cu S In S In S Cu S Cu S In S In S Cu S Cu S In S In S Cu S Cu S In S In S Cu S Cu S In S In S Cu S Cu S In S In S Sr P P Sr Sr Sr P P Sr P P Sr Sr P P Sr Sr Sr P P Sr P P Sr Sr P P Sr Sr Sr P P Sr P P Sr Sr P P Sr Sr Sr P P Sr P P Sr Sr P P Sr Sr Sr P P Sr P P Sr Sr P P Sr Sr Sr P P Sr P P Sr Sr P P Sr Sr Sr P P Sr P P Sr Sr P P Sr Sr Sr P P Sr P P Sr", "substrate_atoms": 120, "positions_from_the_learned_potential_A": [[2.74, 6.86, 7.31], [-1.28, 8.25, 6.67], [3.06, 9.61, 7.96], [-4.26, 5.57, 8.14], [-0.1, 7.64, 8.72], [1.48, 9.43, 9.5], [0.0, 11.35, 10.09], [-1.35, 7.05, 10.83], [2.76, 8.82, 11.31], [-4.28, 4.49, 11.92], [-0.0, 6.34, 12.54], [1.37, 8.12, 13.01], [-0.0, 10.05, 13.77], [-6.71, 5.71, 14.38], [2.75, 7.56, 15.0], [-4.12, 3.29, 15.76], [-5.5, 5.07, 16.23], [1.21, 6.92, 16.85], [-0.0, 8.78, 17.46], [1.37, 10.56, 17.93], [2.75, 6.29, 18.69], [-1.21, 8.14, 19.31], [2.75, 10.0, 19.92], [-4.12, 5.73, 20.68], [-0.0, 7.51, 21.16], [1.21, 9.36, 21.77], [-0.0, 11.22, 22.39], [-1.37, 6.81, 22.86], [2.75, 8.73, 23.62], [-3.96, 4.39, 24.24], [0.0, 6.24, 24.85], [1.4, 8.13, 25.63], [-0.09, 9.82, 26.13], [-7.0, 5.47, 26.61], [2.72, 7.56, 27.5], [-1.48, 9.27, 27.88], [-5.51, 4.83, 28.5], [1.15, 6.71, 29.05], [-0.35, 8.49, 29.99], [1.59, 10.08, 30.55], [-2.75, 6.86, 7.31], [1.46, 2.06, 6.67], [-2.44, 9.61, 7.96], [6.74, 5.57, 8.14], [-5.6, 7.64, 8.72], [4.22, 3.24, 9.5], [2.75, 5.15, 10.09], [-6.85, 7.05, 10.83], [-2.74, 8.82, 11.31], [-1.53, 10.68, 11.92], [-5.5, 6.34, 12.54], [-4.12, 8.12, 13.01], [2.75, 3.85, 13.77], [4.28, 5.71, 14.38], [-2.75, 7.56, 15.0], [-1.37, 9.48, 15.76], [5.5, 5.07, 16.23], [-4.28, 6.92, 16.85], [2.75, 2.58, 17.46], [4.12, 4.37, 17.93], [-2.75, 6.29, 18.69], [1.53, 1.95, 19.31], [-2.75, 10.0, 19.92], [6.87, 5.73, 20.68], [-5.5, 7.51, 21.16], [3.96, 3.17, 21.77], [2.75, 5.02, 22.39], [-6.87, 6.81, 22.86], [-2.75, 8.73, 23.62], [-1.21, 10.58, 24.24], [-5.5, 6.24, 24.85], [-4.12, 8.18, 25.6], [2.96, 3.9, 26.01], [4.04, 5.74, 26.74], [-2.89, 7.48, 27.47], [1.24, 3.18, 27.33], [5.76, 5.27, 28.55], [-4.22, 6.89, 29.31], [2.73, 2.81, 29.18], [3.9, 4.84, 30.07], [-0.01, 0.66, 7.31], [4.21, 8.25, 6.67], [0.31, 3.42, 7.96], [1.24, 5.57, 8.14], [5.39, 7.64, 8.72], [-1.27, 3.24, 9.5], [-2.75, 5.15, 10.09], [4.14, 7.05, 10.83], [0.01, 2.63, 11.31], [1.21, 4.49, 11.92], [5.5, 6.34, 12.54], [-1.37, 1.93, 13.01], [-2.75, 3.85, 13.77], [-1.21, 5.71, 14.38], [-0.0, 1.36, 15.0], [1.37, 3.29, 15.76], [0.0, 5.07, 16.23], [6.71, 6.92, 16.85], [-2.75, 2.58, 17.46], [-1.37, 4.37, 17.93], [-0.0, 0.1, 18.69], [4.28, 8.14, 19.31], [-0.0, 3.8, 19.92], [1.37, 5.73, 20.68], [5.5, 7.51, 21.16], [-1.53, 3.17, 21.77], [-2.75, 5.02, 22.39], [4.12, 6.81, 22.86], [-0.0, 2.54, 23.62], [1.53, 4.39, 24.24], [5.5, 6.24, 24.85], [-1.43, 2.01, 25.57], [-2.93, 3.72, 26.24], [-1.71, 5.67, 26.61], [0.11, 1.22, 27.07], [4.25, 9.15, 28.11], [-0.42, 4.77, 28.55], [-0.57, 0.46, 29.1], [-1.09, 2.65, 30.25], [1.39, 2.96, 31.28], [0.47, 9.51, 57.33], [-5.6, 5.29, 57.17], [2.64, 7.54, 57.16], [-2.91, 6.41, 57.07], [1.0, 6.41, 54.93], [3.83, 3.32, 55.03], [-1.46, 10.65, 55.12], [-1.46, 8.37, 55.12], [-2.72, 6.42, 52.93], [2.72, 5.25, 52.73], [-5.58, 7.6, 52.73], [0.05, 9.52, 52.53], [4.17, 3.32, 50.64], [6.84, 5.25, 50.44], [-1.46, 7.59, 50.44], [1.4, 6.42, 50.25], [-3.07, 6.42, 48.16], [-0.28, 9.52, 48.16], [-5.61, 4.46, 48.16], [2.71, 8.38, 48.16], [1.4, 6.42, 46.08], [6.84, 5.25, 45.88], [-1.46, 7.6, 45.88], [4.17, 3.32, 45.68], [0.05, 9.52, 43.79], [-5.53, 5.25, 43.59], [2.67, 7.59, 43.59], [-2.72, 6.42, 43.39], [1.05, 6.42, 41.31], [3.85, 3.33, 41.31], [-1.49, 10.65, 41.31], [-1.41, 8.38, 41.31], [-2.72, 6.42, 39.22], [2.72, 5.25, 39.02], [-5.58, 7.6, 39.02], [0.05, 9.52, 38.82], [4.17, 3.32, 36.93], [6.84, 5.25, 36.73], [-1.46, 7.59, 36.73], [1.37, 6.43, 36.47], [-3.12, 6.38, 34.51], [-0.21, 9.58, 34.38], [2.66, 4.39, 34.51], [2.69, 2.13, 34.57], [1.51, 5.95, 31.9], [6.63, 5.43, 32.48], [-1.26, 7.55, 32.24], [-3.81, 9.39, 32.27], [0.47, 3.32, 57.33], [2.65, 5.29, 57.17], [-5.6, 7.54, 57.16], [5.33, 6.41, 57.07], [-7.25, 6.41, 54.93], [-4.41, 3.32, 55.03], [-1.46, 4.46, 55.12], [-1.46, 2.17, 55.12], [5.53, 6.42, 52.93], [-5.53, 5.25, 52.73], [2.67, 7.6, 52.73], [0.05, 3.32, 52.53], [-4.07, 3.32, 50.64], [-1.41, 5.25, 50.44], [-1.46, 1.4, 50.44], [-6.84, 6.42, 50.25], [5.17, 6.42, 48.16], [-0.28, 3.33, 48.16], [2.63, 4.46, 48.16], [2.71, 2.18, 48.16], [-6.84, 6.42, 46.08], [-1.41, 5.25, 45.88], [-1.46, 1.4, 45.88], [-4.07, 3.32, 45.68], [0.05, 3.32, 43.79], [2.72, 5.25, 43.59], [-5.58, 7.59, 43.59], [5.53, 6.42, 43.39], [-7.19, 6.42, 41.31], [-4.4, 3.33, 41.31], [-1.49, 4.46, 41.31], [-1.41, 2.18, 41.31], [5.53, 6.42, 39.22], [-5.53, 5.25, 39.02], [2.67, 7.6, 39.02], [0.05, 3.32, 38.82], [-4.07, 3.32, 36.93], [-1.41, 5.25, 36.73], [-1.46, 1.4, 36.73], [-6.87, 6.42, 36.51], [4.94, 6.44, 34.65], [-0.23, 3.32, 34.34], [-5.57, 4.5, 34.43], [2.64, 8.42, 34.42], [-7.11, 6.38, 32.02], [-1.46, 5.36, 32.24], [-1.82, 1.42, 32.44], [-4.09, 3.44, 31.92]], "relaxed_positions_A": [[2.74, 6.86, 7.31], [-1.28, 8.25, 6.67], [3.06, 9.61, 7.96], [-4.26, 5.57, 8.14], [-0.1, 7.64, 8.72], [1.48, 9.43, 9.5], [0.0, 11.35, 10.09], [-1.35, 7.05, 10.83], [2.76, 8.82, 11.31], [-4.28, 4.49, 11.92], [0.0, 6.34, 12.54], [1.37, 8.12, 13.01], [0.0, 10.05, 13.77], [-6.71, 5.71, 14.38], [2.75, 7.56, 15.0], [-4.12, 3.29, 15.76], [-5.5, 5.07, 16.23], [1.21, 6.92, 16.85], [0.0, 8.78, 17.46], [1.37, 10.56, 17.93], [2.75, 6.29, 18.69], [-1.21, 8.14, 19.31], [2.75, 10.0, 19.92], [-4.12, 5.73, 20.68], [0.0, 7.51, 21.16], [1.21, 9.36, 21.77], [0.0, 11.22, 22.39], [-1.37, 6.81, 22.86], [2.75, 8.73, 23.62], [-3.96, 4.39, 24.24], [0.0, 6.24, 24.85], [1.4, 8.13, 25.64], [-0.08, 9.83, 26.12], [-7.0, 5.47, 26.62], [2.74, 7.55, 27.49], [-1.47, 9.28, 27.88], [-5.51, 4.83, 28.5], [1.16, 6.71, 29.05], [-0.34, 8.48, 29.98], [1.58, 10.08, 30.54], [-2.75, 6.86, 7.31], [1.46, 2.06, 6.67], [-2.44, 9.61, 7.96], [6.74, 5.57, 8.14], [-5.6, 7.64, 8.72], [4.22, 3.24, 9.5], [2.75, 5.15, 10.09], [-6.85, 7.05, 10.83], [-2.74, 8.82, 11.31], [-1.53, 10.68, 11.92], [-5.5, 6.34, 12.54], [-4.12, 8.12, 13.01], [2.75, 3.85, 13.77], [4.28, 5.71, 14.38], [-2.75, 7.56, 15.0], [-1.37, 9.48, 15.76], [5.5, 5.07, 16.23], [-4.28, 6.92, 16.85], [2.75, 2.58, 17.46], [4.12, 4.37, 17.93], [-2.75, 6.29, 18.69], [1.53, 1.95, 19.31], [-2.75, 10.0, 19.92], [6.87, 5.73, 20.68], [-5.5, 7.51, 21.16], [3.96, 3.17, 21.77], [2.75, 5.02, 22.39], [-6.87, 6.81, 22.86], [-2.75, 8.73, 23.62], [-1.21, 10.58, 24.24], [-5.5, 6.24, 24.85], [-4.12, 8.18, 25.62], [2.94, 3.91, 25.99], [4.05, 5.73, 26.75], [-2.89, 7.49, 27.48], [1.26, 3.18, 27.35], [5.78, 5.28, 28.55], [-4.22, 6.9, 29.34], [2.74, 2.84, 29.21], [3.93, 4.86, 30.11], [-0.01, 0.66, 7.31], [4.21, 8.25, 6.67], [0.31, 3.42, 7.96], [1.24, 5.57, 8.14], [5.39, 7.64, 8.72], [-1.27, 3.24, 9.5], [-2.75, 5.15, 10.09], [4.14, 7.05, 10.83], [0.01, 2.63, 11.31], [1.21, 4.49, 11.92], [5.5, 6.34, 12.54], [-1.37, 1.93, 13.01], [-2.75, 3.85, 13.77], [-1.21, 5.71, 14.38], [0.0, 1.36, 15.0], [1.37, 3.29, 15.76], [0.0, 5.07, 16.23], [6.71, 6.92, 16.85], [-2.75, 2.58, 17.46], [-1.37, 4.37, 17.93], [0.0, 0.1, 18.69], [4.28, 8.14, 19.31], [0.0, 3.8, 19.92], [1.37, 5.73, 20.68], [5.5, 7.51, 21.16], [-1.53, 3.17, 21.77], [-2.75, 5.02, 22.39], [4.12, 6.81, 22.86], [0.0, 2.54, 23.62], [1.53, 4.39, 24.24], [5.5, 6.24, 24.85], [-1.42, 2.0, 25.58], [-2.9, 3.71, 26.23], [-1.71, 5.68, 26.62], [0.12, 1.22, 27.09], [4.26, 9.16, 28.1], [-0.39, 4.79, 28.52], [-0.56, 0.49, 29.13], [-1.09, 2.7, 30.29], [1.37, 2.99, 31.3], [0.46, 9.49, 57.33], [-5.61, 5.27, 57.17], [2.64, 7.52, 57.17], [-2.92, 6.39, 57.07], [0.99, 6.39, 54.94], [3.83, 3.3, 55.04], [-1.47, 10.63, 55.12], [-1.47, 8.35, 55.13], [-2.73, 6.4, 52.93], [2.71, 5.23, 52.74], [-5.59, 7.58, 52.74], [0.04, 9.5, 52.53], [4.16, 3.3, 50.64], [6.83, 5.23, 50.45], [-1.47, 7.57, 50.44], [1.4, 6.4, 50.25], [-3.08, 6.4, 48.16], [-0.28, 9.5, 48.16], [-5.62, 4.44, 48.16], [2.7, 8.36, 48.16], [1.4, 6.4, 46.08], [6.83, 5.23, 45.88], [-1.47, 7.58, 45.88], [4.16, 3.3, 45.68], [0.04, 9.5, 43.79], [-5.54, 5.23, 43.59], [2.66, 7.57, 43.59], [-2.73, 6.4, 43.39], [1.04, 6.4, 41.31], [3.84, 3.31, 41.31], [-1.5, 10.63, 41.31], [-1.42, 8.36, 41.31], [-2.73, 6.4, 39.23], [2.71, 5.23, 39.03], [-5.59, 7.58, 39.03], [0.04, 9.5, 38.83], [4.16, 3.3, 36.94], [6.83, 5.23, 36.74], [-1.47, 7.57, 36.73], [1.36, 6.41, 36.48], [-3.13, 6.36, 34.52], [-0.2, 9.54, 34.37], [2.66, 4.37, 34.51], [2.68, 2.11, 34.56], [1.52, 5.96, 31.92], [6.65, 5.42, 32.49], [-1.27, 7.52, 32.24], [-3.83, 9.35, 32.28], [0.46, 3.3, 57.33], [2.64, 5.27, 57.17], [-5.61, 7.52, 57.17], [5.32, 6.39, 57.07], [-7.25, 6.39, 54.94], [-4.42, 3.3, 55.04], [-1.47, 4.44, 55.12], [-1.47, 2.15, 55.13], [5.52, 6.4, 52.93], [-5.54, 5.23, 52.74], [2.66, 7.58, 52.74], [0.04, 3.3, 52.53], [-4.08, 3.3, 50.64], [-1.41, 5.23, 50.45], [-1.47, 1.38, 50.44], [-6.85, 6.4, 50.25], [5.17, 6.4, 48.16], [-0.28, 3.31, 48.16], [2.62, 4.44, 48.16], [2.7, 2.16, 48.16], [-6.85, 6.4, 46.08], [-1.41, 5.23, 45.88], [-1.47, 1.38, 45.88], [-4.08, 3.3, 45.68], [0.04, 3.3, 43.79], [2.71, 5.23, 43.59], [-5.59, 7.57, 43.59], [5.52, 6.4, 43.39], [-7.2, 6.4, 41.31], [-4.41, 3.31, 41.31], [-1.5, 4.44, 41.31], [-1.42, 2.16, 41.31], [5.52, 6.4, 39.23], [-5.54, 5.23, 39.03], [2.66, 7.58, 39.03], [0.04, 3.3, 38.83], [-4.08, 3.3, 36.94], [-1.41, 5.23, 36.74], [-1.47, 1.38, 36.73], [-6.87, 6.39, 36.51], [4.92, 6.42, 34.67], [-0.22, 3.29, 34.34], [-5.57, 4.48, 34.41], [2.63, 8.4, 34.41], [-7.1, 6.38, 31.99], [-1.45, 5.33, 32.27], [-1.84, 1.39, 32.46], [-4.11, 3.4, 31.91]], "largest_force_eV_per_A": 0.042}, "notes_on_the_results": {"warnings": ["The slab of SrP carries a field, by which its levels are put 0.47 eV higher at the interface than in its middle. The values are less sure for that.", "Alone, the slab of SrP has states deep in its gap, as a face that isn't fully reconstructed does. Its bare levels, the dipole and the work may therefore be far from a real surface's, and so may the line-up where the crystals hardly bond.", "The joined cell has rearranged, moving an atom of S in CuInS₂ by 3.2 Å, and another search could end elsewhere."]}, "run_times": ["structure search with the learned potential PET-MAD and D3 (216 atoms): 522 s on 16 vCPUs (AMD EPYC).", "r²SCAN+rVV10 potentials and edges of a bulk crystal in our DFT code, 2 runs (8 to 12 atoms): 5 to 7 s each on 16 vCPUs (AMD EPYC).", "HSE06 band edges of a bulk crystal in our DFT code, 2 runs (8 to 12 atoms): 9 to 15 s each on 16 vCPUs (AMD EPYC).", "r²SCAN+rVV10 relaxation of a slab in our DFT code, 5 runs (96 to 216 atoms): 70 to 1,210 s each on 16 vCPUs (AMD EPYC).", "r²SCAN+rVV10 single point of a slab in our DFT code, 5 runs (96 to 216 atoms): 37 to 431 s each on 16 vCPUs (AMD EPYC)."]}